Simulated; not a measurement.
{"series": "Vacancies, alone or with a guest, diffusing along the (10-13) twin boundary of TaN (WC type)", "what_changes": "the moving element", "about": "These values are gathered from the members' own records, and the series may have further members that aren't given here. A pair of members is compared in the methods that have both. The methods disagree on it if two put it in opposite orders, each by more than any stated margin, and it's otherwise too close to tell if one is within that margin. Signs are counted likewise. A percentage is null where the mean size is within the margin. Agreement between methods doesn't show that they're right.", "quantities": [{"quantity": "migration barrier in the easiest direction, in eV", "methods_and_checks": ["r²SCAN forms and saddles in the DFT code, from a learned potential's search, with the other methods as single points on those structures, scaled to their own lattices. They're at 0 K, with one defect in a small periodic cell. Each migration barrier counts from the lowest state in its own cell, so a boundary that binds the mover can have a higher one than the crystal and still carry more. A migration barrier leaves out the cost of forming the defect. No antisites were sought. Too few measurements could be compared to pass or fail our migration barriers in conducting compounds. The mean error of r²SCAN was 1.56 eV for 3 loosely measured activation energies of guests in films of TiN (205% of their size, with all of ours too high). Such measurements disagree widely, and a film may have open gaps between its grains."], "members": [{"member": "the N vacancy", "r²SCAN": 2.07, "PBEsol": 2.09, "RPBE": 1.82}, {"member": "O in place of N, with one N vacancy", "r²SCAN": 2.68, "PBEsol": 2.7, "RPBE": 2.36}, {"member": "Al in place of Ta, with one Ta vacancy", "r²SCAN": 2.51, "PBEsol": 2.51, "RPBE": 2.3}, {"member": "Si in place of Ta, with one Ta vacancy", "r²SCAN": 2.53, "PBEsol": 2.51, "RPBE": 2.35}, {"member": "Cu in place of Ta, with one Ta vacancy", "r²SCAN": 2.38, "PBEsol": 2.36, "RPBE": 2.19}, {"member": "the Ta vacancy", "r²SCAN": 2.41, "PBEsol": 2.41, "RPBE": 2.13}], "agreement": {"margin": 0.05, "all methods": {"on_each_member's_sign": {"agree": 6, "disagree": 0}, "on_each_pair's_order": {"agree": 12, "disagree": 0, "too_close_to_tell": 3}}, "PBEsol against r²SCAN": {"on_each_member's_sign": {"agree": 6, "disagree": 0}, "on_each_pair's_order": {"agree": 13, "disagree": 0, "too_close_to_tell": 2}, "mean_difference": 0.0, "mean_absolute_difference_as_percent_of_the_mean_size": 0.5, "mean_absolute_difference_in_changes_between_members_as_percent_of_their_mean_size": 8.9}, "RPBE against r²SCAN": {"on_each_member's_sign": {"agree": 6, "disagree": 0}, "on_each_pair's_order": {"agree": 12, "disagree": 0, "too_close_to_tell": 3}, "mean_difference": -0.238, "mean_absolute_difference_as_percent_of_the_mean_size": 9.8, "mean_absolute_difference_in_changes_between_members_as_percent_of_their_mean_size": 28.1}}}, {"quantity": "segregation energy of the lowest state, in eV (negative where it's bound)", "methods_and_checks": [{"for": ["the N vacancy", "the Ta vacancy"], "about": "r²SCAN forms and saddles in the DFT code, from a learned potential's search, with the other methods as single points on those structures, scaled to their own lattices. They're at 0 K, with one defect in a small periodic cell. Each migration barrier counts from the lowest state in its own cell, so a boundary that binds the mover can have a higher one than the crystal and still carry more. A migration barrier leaves out the cost of forming the defect. No antisites were sought. Too few measurements could be compared to pass or fail our migration barriers in conducting compounds. The mean error of r²SCAN was 1.56 eV for 3 loosely measured activation energies of guests in films of TiN (205% of their size, with all of ours too high). Such measurements disagree widely, and a film may have open gaps between its grains."}, {"for": ["O in place of N, with one N vacancy", "Al in place of Ta, with one Ta vacancy", "Si in place of Ta, with one Ta vacancy", "Cu in place of Ta, with one Ta vacancy"], "about": "r²SCAN forms and saddles in the DFT code, from a learned potential's search, with the other methods as single points on those structures, scaled to their own lattices. They're at 0 K, with one defect in a small periodic cell. Each migration barrier counts from the lowest state in its own cell, so a boundary that binds the mover can have a higher one than the crystal and still carry more. A migration barrier leaves out the cost of forming the defect. No antisites were sought. Too few measurements could be compared to pass or fail our migration barriers in conducting compounds. The mean error of r²SCAN was 1.56 eV for 3 loosely measured activation energies of guests in films of TiN (205% of their size, with all of ours too high). Such measurements disagree widely, and a film may have open gaps between its grains. The perfect crystal's energy, from which a segregation energy counts, is corrected to a cell of 432 sites, by r²SCAN's change there, in every method. "}], "members": [{"member": "the N vacancy", "r²SCAN": -2.63, "PBEsol": -2.48, "RPBE": -2.38}, {"member": "O in place of N, with one N vacancy", "r²SCAN": -4.23, "PBEsol": -3.96, "RPBE": -3.91}, {"member": "Al in place of Ta, with one Ta vacancy", "note": "For Al in place of Ta, with one Ta vacancy, in the perfect crystal: the final single point at its lowest form is magnetic, which lowers it by 0.06 eV in r²SCAN, and it wasn't relaxed in that state. For Al in place of Ta, with one Ta vacancy, in the perfect crystal: the final single point at its highest point in any direction is magnetic, which lowers it by 0.09 eV in r²SCAN, and it wasn't relaxed in that state.", "r²SCAN": -2.85, "PBEsol": -2.91, "RPBE": -2.46}, {"member": "Si in place of Ta, with one Ta vacancy", "note": "For Si in place of Ta, with one Ta vacancy, in the perfect crystal: the final single point at its highest point in any direction is magnetic, which lowers it by 0.07 eV in r²SCAN, and it wasn't relaxed in that state.", "r²SCAN": -3.36, "PBEsol": -3.41, "RPBE": -2.99}, {"member": "Cu in place of Ta, with one Ta vacancy", "note": "For Cu in place of Ta, with one Ta vacancy, in the perfect crystal: the final single point at its highest point in any direction is magnetic, which lowers it by 0.07 eV in r²SCAN, and it wasn't relaxed in that state.", "r²SCAN": -3.14, "PBEsol": -3.22, "RPBE": -2.69}, {"member": "the Ta vacancy", "r²SCAN": -1.29, "PBEsol": -1.32, "RPBE": -1.06}], "agreement": {"margin": 0.05, "all methods": {"on_each_member's_sign": {"agree": 6, "disagree": 0}, "on_each_pair's_order": {"agree": 15, "disagree": 0}}, "PBEsol against r²SCAN": {"on_each_member's_sign": {"agree": 6, "disagree": 0}, "on_each_pair's_order": {"agree": 15, "disagree": 0}, "mean_difference": 0.0333, "mean_absolute_difference_as_percent_of_the_mean_size": 3.7, "mean_absolute_difference_in_changes_between_members_as_percent_of_their_mean_size": 14.0}, "RPBE against r²SCAN": {"on_each_member's_sign": {"agree": 6, "disagree": 0}, "on_each_pair's_order": {"agree": 15, "disagree": 0}, "mean_difference": 0.335, "mean_absolute_difference_as_percent_of_the_mean_size": 11.5, "mean_absolute_difference_in_changes_between_members_as_percent_of_their_mean_size": 9.1}}}, {"quantity": "migration barrier in the easiest direction less the perfect crystal's, in eV", "methods_and_checks": ["r²SCAN forms and saddles in the DFT code, from a learned potential's search, with the other methods as single points on those structures, scaled to their own lattices. They're at 0 K, with one defect in a small periodic cell. Each migration barrier counts from the lowest state in its own cell, so a boundary that binds the mover can have a higher one than the crystal and still carry more. A migration barrier leaves out the cost of forming the defect. No antisites were sought. Too few measurements could be compared to pass or fail our migration barriers in conducting compounds. The mean error of r²SCAN was 1.56 eV for 3 loosely measured activation energies of guests in films of TiN (205% of their size, with all of ours too high). Such measurements disagree widely, and a film may have open gaps between its grains."], "members": [{"member": "the N vacancy", "r²SCAN": -2.24, "PBEsol": -1.8, "RPBE": -1.95}, {"member": "O in place of N, with one N vacancy", "r²SCAN": -1.39, "PBEsol": -0.96, "RPBE": -1.16}, {"member": "Al in place of Ta, with one Ta vacancy", "note": "For Al in place of Ta, with one Ta vacancy, in the perfect crystal: the final single point at its lowest form is magnetic, which lowers it by 0.06 eV in r²SCAN, and it wasn't relaxed in that state. For Al in place of Ta, with one Ta vacancy, in the perfect crystal: the final single point at its highest point in any direction is magnetic, which lowers it by 0.09 eV in r²SCAN, and it wasn't relaxed in that state.", "r²SCAN": -0.88, "PBEsol": -0.88, "RPBE": -0.86}, {"member": "Si in place of Ta, with one Ta vacancy", "note": "For Si in place of Ta, with one Ta vacancy, in the perfect crystal: the final single point at its highest point in any direction is magnetic, which lowers it by 0.07 eV in r²SCAN, and it wasn't relaxed in that state.", "r²SCAN": -1.25, "PBEsol": -1.13, "RPBE": -0.98}, {"member": "Cu in place of Ta, with one Ta vacancy", "note": "For Cu in place of Ta, with one Ta vacancy, in the perfect crystal: the final single point at its highest point in any direction is magnetic, which lowers it by 0.07 eV in r²SCAN, and it wasn't relaxed in that state.", "r²SCAN": -0.59, "PBEsol": -0.76, "RPBE": -0.71}, {"member": "the Ta vacancy", "r²SCAN": 0.35, "PBEsol": 0.53, "RPBE": 0.41}], "agreement": {"margin": 0.05, "all methods": {"on_each_member's_sign": {"agree": 6, "disagree": 0}, "on_each_pair's_order": {"agree": 14, "disagree": 1}}, "PBEsol against r²SCAN": {"on_each_member's_sign": {"agree": 6, "disagree": 0}, "on_each_pair's_order": {"agree": 14, "disagree": 1}, "mean_difference": 0.167, "mean_absolute_difference_as_percent_of_the_mean_size": 20.0, "mean_absolute_difference_in_changes_between_members_as_percent_of_their_mean_size": 28.0}, "RPBE against r²SCAN": {"on_each_member's_sign": {"agree": 6, "disagree": 0}, "on_each_pair's_order": {"agree": 15, "disagree": 0}, "mean_difference": 0.125, "mean_absolute_difference_as_percent_of_the_mean_size": 14.8, "mean_absolute_difference_in_changes_between_members_as_percent_of_their_mean_size": 18.9}}}, {"quantity": "activation energy of that mover's dilute flux in the easiest direction less the perfect crystal's, in eV (with the segregation energy counted)", "methods_and_checks": [{"for": ["the N vacancy", "the Ta vacancy"], "about": "r²SCAN forms and saddles in the DFT code, from a learned potential's search, with the other methods as single points on those structures, scaled to their own lattices. They're at 0 K, with one defect in a small periodic cell. Each migration barrier counts from the lowest state in its own cell, so a boundary that binds the mover can have a higher one than the crystal and still carry more. A migration barrier leaves out the cost of forming the defect. No antisites were sought. Too few measurements could be compared to pass or fail our migration barriers in conducting compounds. The mean error of r²SCAN was 1.56 eV for 3 loosely measured activation energies of guests in films of TiN (205% of their size, with all of ours too high). Such measurements disagree widely, and a film may have open gaps between its grains."}, {"for": ["O in place of N, with one N vacancy", "Al in place of Ta, with one Ta vacancy", "Si in place of Ta, with one Ta vacancy", "Cu in place of Ta, with one Ta vacancy"], "about": "r²SCAN forms and saddles in the DFT code, from a learned potential's search, with the other methods as single points on those structures, scaled to their own lattices. They're at 0 K, with one defect in a small periodic cell. Each migration barrier counts from the lowest state in its own cell, so a boundary that binds the mover can have a higher one than the crystal and still carry more. A migration barrier leaves out the cost of forming the defect. No antisites were sought. Too few measurements could be compared to pass or fail our migration barriers in conducting compounds. The mean error of r²SCAN was 1.56 eV for 3 loosely measured activation energies of guests in films of TiN (205% of their size, with all of ours too high). Such measurements disagree widely, and a film may have open gaps between its grains. The perfect crystal's energy, from which a segregation energy counts, is corrected to a cell of 432 sites, by r²SCAN's change there, in every method. "}], "members": [{"member": "the N vacancy", "r²SCAN": -4.87, "PBEsol": -4.29, "RPBE": -4.33}, {"member": "O in place of N, with one N vacancy", "r²SCAN": -5.63, "PBEsol": -4.92, "RPBE": -5.07}, {"member": "Al in place of Ta, with one Ta vacancy", "note": "For Al in place of Ta, with one Ta vacancy, in the perfect crystal: the final single point at its lowest form is magnetic, which lowers it by 0.06 eV in r²SCAN, and it wasn't relaxed in that state. For Al in place of Ta, with one Ta vacancy, in the perfect crystal: the final single point at its highest point in any direction is magnetic, which lowers it by 0.09 eV in r²SCAN, and it wasn't relaxed in that state.", "r²SCAN": -3.73, "PBEsol": -3.79, "RPBE": -3.32}, {"member": "Si in place of Ta, with one Ta vacancy", "note": "For Si in place of Ta, with one Ta vacancy, in the perfect crystal: the final single point at its highest point in any direction is magnetic, which lowers it by 0.07 eV in r²SCAN, and it wasn't relaxed in that state.", "r²SCAN": -4.62, "PBEsol": -4.54, "RPBE": -3.96}, {"member": "Cu in place of Ta, with one Ta vacancy", "note": "For Cu in place of Ta, with one Ta vacancy, in the perfect crystal: the final single point at its highest point in any direction is magnetic, which lowers it by 0.07 eV in r²SCAN, and it wasn't relaxed in that state.", "r²SCAN": -3.73, "PBEsol": -3.98, "RPBE": -3.4}, {"member": "the Ta vacancy", "r²SCAN": -0.94, "PBEsol": -0.78, "RPBE": -0.64}], "agreement": {"margin": 0.05, "all methods": {"on_each_member's_sign": {"agree": 6, "disagree": 0}, "on_each_pair's_order": {"agree": 13, "disagree": 1, "too_close_to_tell": 1}}, "PBEsol against r²SCAN": {"on_each_member's_sign": {"agree": 6, "disagree": 0}, "on_each_pair's_order": {"agree": 13, "disagree": 1, "too_close_to_tell": 1}, "mean_difference": 0.203, "mean_absolute_difference_as_percent_of_the_mean_size": 7.8, "mean_absolute_difference_in_changes_between_members_as_percent_of_their_mean_size": 24.5}, "RPBE against r²SCAN": {"on_each_member's_sign": {"agree": 6, "disagree": 0}, "on_each_pair's_order": {"agree": 14, "disagree": 0, "too_close_to_tell": 1}, "mean_difference": 0.467, "mean_absolute_difference_as_percent_of_the_mean_size": 11.9, "mean_absolute_difference_in_changes_between_members_as_percent_of_their_mean_size": 9.4}}}]}